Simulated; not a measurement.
{"subject": "Diffusion of Ru along the coincidence interface of Mo(001) with TiN(001)", "series": ["Solutes and the host's own atoms diffusing along the coincidence interface of Mo(001) with TiN(001), in which the moving element changes", "Diffusion of Ru along interfaces of Mo (bcc), in which the liner or cap changes"], "method": "Plane-wave PAW r²SCAN, at a cutoff of 510 eV, with no spin–orbit coupling, zero-point energy, tunnelling or entropy. The periodic cell has 146 sites and one defect, 8.9 Å from its images. Its size is fixed, as are the atoms at its second interface, 15.0 Å away through the Mo and 8.6 Å on the other side. The perfect crystal's cell has 128 sites, and meshes that are about as dense. A learned potential proposed the defect's forms and the hops between them, some of several atoms at once, from 4.5 Å into the Mo, where heights are negative, to 1.0 Å beyond the interface. The guest wasn't tried on the sites of the TiN or inside that, where it may lie lower. An optimiser of ours then relaxed on r²SCAN's forces the forms that might be lowest, and the forms and saddles of the lowest routes, aiming at 0.03 eV/Å, on 5 k-points and with a Gaussian smearing of 0.25 eV. Those runs had no spin. It passed by those of the host's hops that the potential, corrected by the case's DFT results, put about 0.3 eV or more under their route's top. Hops in which atoms pass from site to site in a ring round the cell were left out. Each relaxed hop was traced from end to end, in steps that move no atom by more than about 1 Å, so a short one may have no points but its ends and its top. No frequencies were calculated. Each energy is a single point on 33 k-points, with a search for lower electronic states, extrapolated from a smearing of 0.15 eV. There the program solves a few k-points and interpolates to the rest, and the search's trials take a coarser mesh. The other methods are such single points on r²SCAN's deciding structures, on 33 k-points, scaled to their own volume of Mo: PBEsol (480 eV, lengths × 0.9932) and RPBE (480 eV, lengths × 1.008). Lengths, charges and moments are r²SCAN's. A route is a chain of hops that carries Ru on without end, at least partly along the named direction, and its migration barrier is its highest point over that defect's lowest form. A guest and its vacancy or extra atom travel together, within about half the cell's width, so routes on which they part are left out. Each activation energy counts from the lowest state in its own cell, so where the interface binds the mover it can have a higher one than the crystal and still carry more. An activation energy adds the cost of forming that defect from the lowest state of Ru in the same cell, with the host's atoms taken from or given to the perfect crystal.", "known_errors": "In random cases without a gap, a second search, twice as hard and on another potential, changed the easiest direction's value by 0.03 eV on average (2% of the mean value), and by over 0.1 eV in 4 of 32, and the other direction's by 0.02 eV on average (1% of the mean value), and by over 0.1 eV in 3 of 32. In tests, mostly of metals' grain boundaries, a new search in a cell of about twice the area changed the easiest direction's value by 0.15 eV on average (8% of the mean value), and by over 0.1 eV in 7 of 12, and the other direction's by 0.13 eV on average (6% of the mean value), and by over 0.1 eV in 3 of 11. One ordered boundary or interface at 0 K isn't a real one, which is more disordered and has many routes.", "lab_check": "This sort missed its lab check, of activation energies along wires' interfaces. Differences between liners or caps were off by 0.39 eV, or 128% of their measured size. Real liners and caps are often amorphous, and ours are crystals.", "clean_interface": {"method": "r²SCAN", "surface_cells_of_wire_and_partner": [8, 9], "angle_between_their_shortest_lattice_vectors_deg": 45.0, "wire_strain_percent": 0, "partner_principal_strains_percent": [-0.7, -0.7], "wire_thickness_A": 15.0, "partner_thickness_A": 8.7, "wire_atoms_in_a_full_layer": 8, "wire_atoms_added_at_the_interface": 2, "wires_outer_layers": [{"atoms": 10, "spacing_from_the_partners_first_layer_A": 2.23}], "pairs_across_the_interface": {"Mo-N": {"shortest_A": 2.03, "within_2.7_A": {"pairs_per_nm2": 11.3, "mean_A": 2.19}}, "Mo-Ti": {"shortest_A": 2.56, "within_3.77_A": {"pairs_per_nm2": 46.6, "mean_A": 3.04}}}, "work_of_separation_J_m2": 2.38, "parted_face": "The faces keep the interface's own arrangement or number of atoms, so they aren't both perfect.", "work_of_adhesion_against_a_perfect_face_J_m2": 2.26, "work_of_parting_one_layer_within_the_wire_J_m2": 4.89, "found_by": "learned potentials' searches over translations and the number of the wire's atoms, with the lowest forms relaxed in r²SCAN. The orientation and termination were chosen, and the interface was kept sharp."}, "in_the_perfect_crystal": [{"defect": "Ru on a site", "searched": {"PET-MAD": {"starts": 5, "forms": 1}, "r²SCAN": {"forms": 1}}, "forms": [{"form": "A", "Ru": {"neighbours_A": {"Mo": [2.74, 2.74, 2.74, 2.74, 2.74, 2.74, 2.74, 2.75, 3.12, 3.12, 3.12, 3.12, 3.12, 3.12]}, "next_atom_beyond_those_A": 4.45, "Voronoi_volume_A3": 15.7, "from_the_nearest_Mo_site_A": 0.0, "Bader_charge_e": -0.86}, "over_the_lowest_form_eV": {"r²SCAN": 0.0}}], "lowest_form_over_the_lowest_state_of_Ru_here_eV": {"r²SCAN": 0.0, "PBEsol": 0.0, "RPBE": 0.0}}, {"defect": "Ru in place of Mo, with one Mo vacancy", "searched": {"PET-MAD": {"starts": 25, "forms": 5, "paths": 10}, "r²SCAN": {"forms": 2, "paths": 2, "further_tops_looked_at": 1}}, "forms": [{"form": "A", "Ru": {"neighbours_A": {"Mo": [2.69, 2.71, 2.72, 2.72, 2.73, 2.73, 2.73, 3.11, 3.12, 3.12, 3.13, 3.13, 3.13]}, "next_atom_beyond_those_A": 4.44, "Voronoi_volume_A3": 17.0, "from_the_nearest_Mo_site_A": 0.01, "Bader_charge_e": -0.82}, "emptiest_Mo_site_before_it_was_emptied": {"neighbours_A": {"Mo": [2.73, 2.73, 2.73, 2.73, 2.73, 2.73, 2.73, 2.73, 3.15, 3.15, 3.15, 3.15, 3.15, 3.15]}, "next_atom_beyond_those_A": 4.46, "Voronoi_volume_A3": 15.6}, "nearest_atom_to_that_site_now_A": 2.69, "Ru_to_that_A": 2.74, "over_the_lowest_form_eV": {"r²SCAN": 0.0}}, {"form": "B", "Ru": {"neighbours_A": {"Mo": [2.69, 2.69, 2.7, 2.7, 2.77, 2.77, 2.77, 2.77, 3.12, 3.12, 3.12, 3.12, 3.18]}, "next_atom_beyond_those_A": 4.39, "Voronoi_volume_A3": 15.9, "from_the_nearest_Mo_site_A": 0.05, "Bader_charge_e": -0.93}, "emptiest_Mo_site_before_it_was_emptied": {"neighbours_A": {"Mo": [2.73, 2.73, 2.73, 2.73, 2.73, 2.73, 2.73, 2.73, 3.15, 3.15, 3.15, 3.15, 3.15, 3.15]}, "next_atom_beyond_those_A": 4.46, "Voronoi_volume_A3": 15.6}, "nearest_atom_to_that_site_now_A": 2.7, "Ru_to_that_A": 3.1, "over_the_lowest_form_eV": {"r²SCAN": 0.2}}], "lowest_form_over_the_lowest_state_of_Ru_here_eV": {"r²SCAN": 2.68, "PBEsol": 2.63, "RPBE": 2.41}, "main_hops": [{"hop": 1, "between_forms": ["A", "A"], "atoms_that_move_A": [["Ru", 2.75]], "Ru_at_the_top": {"neighbours_A": {"Mo": [2.65, 2.65, 2.65, 2.65, 2.65, 2.65]}, "next_atom_beyond_those_A": 3.34, "Voronoi_volume_A3": 19.0, "Bader_charge_e": -0.61}, "top_over_its_two_ends_eV": {"r²SCAN": [1.16, 1.16]}, "top_over_the_lowest_form_eV": {"r²SCAN": 1.16}}, {"hop": 2, "between_forms": ["A", "B"], "atoms_that_move_A": [["Mo", 2.67]], "Mo_at_the_top": {"neighbours_A": {"Mo": [2.62, 2.63, 2.68, 2.69, 2.72], "Ru": [2.64]}, "next_atom_beyond_those_A": 3.24, "Voronoi_volume_A3": 19.2, "Bader_charge_e": 0.22}, "top_over_its_two_ends_eV": {"r²SCAN": [1.24, 1.05]}, "top_over_the_lowest_form_eV": {"r²SCAN": 1.24}}], "lowest_route_in_any_direction": {"hops_in_a_repeat": 5, "repeat_A": 2.74, "highest_hop": 2, "migration_barrier_eV": {"r²SCAN": 1.24, "PBEsol": 1.13, "RPBE": 1.09}}}, {"defect": "Ru as an interstitial, or on a site beside an interstitial Mo atom", "not_calculated": "The learned potential put this defect's forms, and any routes that it found, over 1 eV above another's."}], "at_the_interface": [{"defect": "Ru on a site", "searched": {"PET-MAD": {"starts": 29, "forms": 13}, "r²SCAN": {"forms": 1}}, "forms": [{"form": "A", "Ru": {"height_A": -1.73, "neighbours_A": {"Ti": [2.39], "Mo": [2.63, 2.63, 2.63, 2.63, 2.8, 2.81, 2.81, 2.82, 2.82]}, "next_atom_beyond_those_A": 3.44, "Voronoi_volume_A3": 14.9, "from_the_nearest_Mo_site_A": 0.09, "Bader_charge_e": -1.08}, "over_the_lowest_form_eV": {"r²SCAN": 0.0}}], "lowest_form_over_the_lowest_state_of_Ru_here_eV": {"r²SCAN": 0.0, "PBEsol": 0.0, "RPBE": 0.0}}, {"defect": "Ru in place of Mo, with one Mo vacancy", "searched": {"PET-MAD": {"starts": 197, "forms": 246, "paths": 749}, "r²SCAN": {"forms": 23, "paths": 18, "further_tops_looked_at": 34}}, "forms": [{"form": "A", "Ru": {"height_A": -1.68, "neighbours_A": {"Ti": [2.37], "Mo": [2.58, 2.58, 2.59, 2.6, 2.84, 2.85, 2.86, 2.87, 2.87]}, "next_atom_beyond_those_A": 3.39, "Voronoi_volume_A3": 15.0, "from_the_nearest_Mo_site_A": 0.15, "Bader_charge_e": -1.01}, "emptiest_Mo_site_before_it_was_emptied": {"height_A": -0.82, "neighbours_A": {"N": [2.04]}, "next_atom_beyond_those_A": 2.52, "Voronoi_volume_A3": 15.1}, "nearest_atom_to_that_site_now_A": 1.51, "Ru_to_that_A": 4.72, "host_atoms_well_off_their_sites": 1, "over_the_lowest_form_eV": {"r²SCAN": 0.0}}, {"form": "B", "Ru": {"height_A": -1.48, "neighbours_A": {"Mo": [2.62, 2.62, 2.63, 2.65, 2.81, 2.83, 2.89, 3.03, 3.21], "Ti": [2.68], "N": [2.81]}, "next_atom_beyond_those_A": 3.34, "Voronoi_volume_A3": 16.0, "from_the_nearest_Mo_site_A": 0.55, "Bader_charge_e": -0.84}, "emptiest_Mo_site_before_it_was_emptied": {"height_A": -0.82, "neighbours_A": {"N": [2.04]}, "next_atom_beyond_those_A": 2.52, "Voronoi_volume_A3": 15.1}, "nearest_atom_to_that_site_now_A": 1.66, "Ru_to_that_A": 4.14, "host_atoms_well_off_their_sites": 1, "over_the_lowest_form_eV": {"r²SCAN": 1.16}}, {"form": "C", "Ru": {"height_A": -1.59, "neighbours_A": {"Mo": [2.55, 2.55, 2.58, 2.58, 2.74, 2.74, 2.94, 3.24], "Ti": [2.85], "N": [2.96]}, "next_atom_beyond_those_A": 3.58, "Voronoi_volume_A3": 16.7, "from_the_nearest_Mo_site_A": 0.55, "Bader_charge_e": -0.91}, "emptiest_Mo_site_before_it_was_emptied": {"height_A": -1.83, "neighbours_A": {"Ti": [2.56], "Mo": [2.6, 2.61, 2.61, 2.61, 2.74, 2.86, 2.86, 2.86, 2.86]}, "next_atom_beyond_those_A": 3.54, "Voronoi_volume_A3": 15.3}, "nearest_atom_to_that_site_now_A": 2.47, "Ru_to_that_A": 3.18, "over_the_lowest_form_eV": {"r²SCAN": 1.29}}, {"form": "D", "Ru": {"height_A": -0.83, "neighbours_A": {"N": [2.03], "Mo": [2.43, 2.55, 2.63]}, "next_atom_beyond_those_A": 2.8, "Voronoi_volume_A3": 16.7, "from_the_nearest_Mo_site_A": 0.04, "Bader_charge_e": -0.68}, "emptiest_Mo_site_before_it_was_emptied": {"height_A": -1.19, "neighbours_A": {"N": [2.32], "Mo": [2.6, 2.6, 2.67, 2.67, 2.86], "Ti": [2.77]}, "next_atom_beyond_those_A": 3.14, "Voronoi_volume_A3": 16.3}, "nearest_atom_to_that_site_now_A": 2.45, "Ru_to_that_A": 2.63, "over_the_lowest_form_eV": {"r²SCAN": 1.93}}, {"form": "E", "Ru": {"height_A": -1.57, "neighbours_A": {"Mo": [2.54, 2.56, 2.6, 2.67, 2.8, 2.81, 2.85, 2.93], "Ti": [2.83], "N": [2.94]}, "next_atom_beyond_those_A": 3.29, "Voronoi_volume_A3": 16.0, "from_the_nearest_Mo_site_A": 0.51, "Bader_charge_e": -0.87}, "emptiest_Mo_site_before_it_was_emptied": {"height_A": -1.19, "neighbours_A": {"N": [2.3], "Mo": [2.6, 2.61, 2.67, 2.67, 2.86], "Ti": [2.78]}, "next_atom_beyond_those_A": 3.15, "Voronoi_volume_A3": 16.3}, "nearest_atom_to_that_site_now_A": 2.43, "Ru_to_that_A": 4.16, "over_the_lowest_form_eV": {"r²SCAN": 2.42}}], "lowest_form_over_the_lowest_state_of_Ru_here_eV": {"r²SCAN": 0.72, "PBEsol": 0.81, "RPBE": 0.6}, "main_hops": [{"hop": 1, "between_forms": ["one that isn't listed", "one that isn't listed"], "atoms_that_move_A": [["Mo", 2.49], ["Ru", 1.42]], "Ru_at_the_top": {"height_A": -0.84, "neighbours_A": {"N": [2.06]}, "next_atom_beyond_those_A": 2.49, "Voronoi_volume_A3": 15.6, "Bader_charge_e": -0.69}, "top_over_the_lowest_form_eV": {"r²SCAN": 2.72}}, {"hop": 2, "between_forms": ["B", "D"], "atoms_that_move_A": [["Ru", 2.4], ["Mo", 1.59]], "Ru_at_the_top": {"height_A": -0.99, "neighbours_A": {"N": [2.26], "Mo": [2.35, 2.77], "Ti": [2.57, 2.8]}, "next_atom_beyond_those_A": 2.95, "Voronoi_volume_A3": 17.6, "Bader_charge_e": -0.57}, "top_over_its_two_ends_eV": {"r²SCAN": [1.61, 0.83]}, "top_over_the_lowest_form_eV": {"r²SCAN": 2.77}}, {"hop": 3, "between_forms": ["C", "E"], "atoms_that_move_A": [["Mo", 2.65]], "Mo_at_the_top": {"height_A": -1.33, "neighbours_A": {"Mo": [2.42, 2.44], "N": [2.56], "Ti": [2.67]}, "next_atom_beyond_those_A": 3.02, "Voronoi_volume_A3": 18.4, "Bader_charge_e": 0.03}, "top_over_its_two_ends_eV": {"r²SCAN": [1.49, 0.36]}, "top_over_the_lowest_form_eV": {"r²SCAN": 2.78}}], "lowest_route_along_[010]": {"hops_in_a_repeat": 16, "repeat_A": {"[010]": 6.3, "[-100]": 6.3}, "highest_hop": 3, "migration_barrier_eV": {"r²SCAN": 2.78, "PBEsol": 2.62, "RPBE": 2.52}}, "lowest_route_along_[-100]": {"hops_in_a_repeat": 16, "repeat_A": {"[010]": 6.3, "[-100]": 6.3}, "highest_hop": 3, "migration_barrier_eV": {"r²SCAN": 2.78, "PBEsol": 2.62, "RPBE": 2.52}}}, {"defect": "Ru as an interstitial, or on a site beside an interstitial Mo atom", "searched": {"PET-MAD": {"starts": 269, "forms": 170, "paths": 1154}, "r²SCAN": {"forms": 37, "paths": 16, "further_tops_looked_at": 11}}, "forms": [{"form": "A", "Ru": {"height_A": -2.21, "neighbours_A": {"Mo": [2.49, 2.58, 2.59, 2.59, 2.6, 2.67, 2.68, 2.68]}, "next_atom_beyond_those_A": 3.06, "Voronoi_volume_A3": 15.0, "from_the_nearest_Mo_site_A": 0.47, "Bader_charge_e": -0.91}, "Mo_atom_farthest_off_a_site": {"height_A": -2.26, "neighbours_A": {"Mo": [2.5, 2.55, 2.58, 2.63, 2.73, 2.74, 2.75, 2.76]}, "next_atom_beyond_those_A": 3.14, "Voronoi_volume_A3": 15.7, "from_the_nearest_Mo_site_A": 1.63}, "Ru_to_that_A": 4.28, "host_atoms_well_off_their_sites": 4, "over_the_lowest_form_eV": {"r²SCAN": 0.0}}, {"form": "B", "Ru": {"height_A": -2.21, "neighbours_A": {"Mo": [2.49, 2.58, 2.59, 2.59, 2.6, 2.68, 2.68, 2.68]}, "next_atom_beyond_those_A": 3.05, "Voronoi_volume_A3": 15.0, "from_the_nearest_Mo_site_A": 0.47, "Bader_charge_e": -0.92}, "Mo_atom_farthest_off_a_site": {"height_A": -2.27, "neighbours_A": {"Mo": [2.5, 2.54, 2.58, 2.63, 2.73, 2.74, 2.75, 2.77]}, "next_atom_beyond_those_A": 3.14, "Voronoi_volume_A3": 15.7, "from_the_nearest_Mo_site_A": 1.63}, "Ru_to_that_A": 4.27, "host_atoms_well_off_their_sites": 4, "over_the_lowest_form_eV": {"r²SCAN": 0.02}}, {"form": "C", "Ru": {"height_A": -2.05, "neighbours_A": {"Mo": [2.37, 2.44, 2.44, 2.62, 2.62, 2.69, 2.7, 2.89, 2.9]}, "next_atom_beyond_those_A": 3.14, "Voronoi_volume_A3": 13.9, "from_the_nearest_Mo_site_A": 1.45, "Bader_charge_e": -1.09}, "host_atoms_well_off_their_sites": 1, "over_the_lowest_form_eV": {"r²SCAN": 0.52}}, {"form": "D", "Ru": {"height_A": -0.56, "neighbours_A": {"N": [1.96]}, "next_atom_beyond_those_A": 2.36, "Voronoi_volume_A3": 13.2, "from_the_nearest_Mo_site_A": 0.64, "Bader_charge_e": -0.85}, "Mo_atom_farthest_off_a_site": {"height_A": -1.84, "neighbours_A": {"Ru": [2.36], "Mo": [2.39, 2.49, 2.62, 2.73, 2.74, 2.88, 2.91, 2.91], "Ti": [3.04]}, "next_atom_beyond_those_A": 3.46, "Voronoi_volume_A3": 14.6, "from_the_nearest_Mo_site_A": 1.72}, "Ru_to_that_A": 2.36, "host_atoms_well_off_their_sites": 1, "over_the_lowest_form_eV": {"r²SCAN": 0.93}}], "lowest_form_over_the_lowest_state_of_Ru_here_eV": {"r²SCAN": 2.5, "PBEsol": 2.03, "RPBE": 2.09}, "main_hops": [{"hop": 1, "between_forms": ["one that isn't listed", "one that isn't listed"], "atoms_that_move_A": [["Mo", 1.24]], "Mo_at_the_top": {"height_A": -1.33, "neighbours_A": {"Mo": [2.41, 2.43, 2.66, 2.88, 2.91], "Ru": [2.59], "N": [2.7], "Ti": [2.72]}, "next_atom_beyond_those_A": 3.08, "Voronoi_volume_A3": 15.8, "Bader_charge_e": -0.01}, "top_over_the_lowest_form_eV": {"r²SCAN": 1.73}}, {"hop": 2, "between_forms": ["D", "C"], "atoms_that_move_A": [["Ru", 2.38], ["Mo", 1.71], ["Mo", 1.56]], "Ru_at_the_top": {"height_A": -1.13, "neighbours_A": {"Mo": [2.45, 2.46, 2.54, 2.56], "Ti": [2.53], "N": [2.67]}, "next_atom_beyond_those_A": 2.97, "Voronoi_volume_A3": 15.6, "Bader_charge_e": -0.82}, "top_over_its_two_ends_eV": {"r²SCAN": [0.85, 1.26]}, "top_over_the_lowest_form_eV": {"r²SCAN": 1.78}}], "lowest_route_along_[010]": {"hops_in_a_repeat": 32, "repeat_A": {"[010]": 6.3, "[-100]": 6.3}, "highest_hop": 2, "migration_barrier_eV": {"r²SCAN": 1.78, "PBEsol": 2.12, "RPBE": 1.84}}, "lowest_route_along_[-100]": {"hops_in_a_repeat": 32, "repeat_A": {"[010]": 6.3, "[-100]": 6.3}, "highest_hop": 2, "migration_barrier_eV": {"r²SCAN": 1.78, "PBEsol": 2.12, "RPBE": 1.84}}}], "result": {"in the perfect crystal": {"carried_in_r²SCAN_by": "Ru in place of Mo, with one Mo vacancy", "activation_energy_eV": {"r²SCAN": 3.93, "PBEsol": 3.76, "RPBE": 3.5}}, "along [010]": {"carried_in_r²SCAN_by": "Ru in place of Mo, with one Mo vacancy", "activation_energy_eV": {"r²SCAN": 3.49, "PBEsol": 3.43, "RPBE": 3.13}}, "along [-100]": {"carried_in_r²SCAN_by": "Ru in place of Mo, with one Mo vacancy", "activation_energy_eV": {"r²SCAN": 3.49, "PBEsol": 3.43, "RPBE": 3.13}}, "segregation_energy_eV_negative_if_bound": {"r²SCAN": -2.03, "PBEsol": -1.84, "RPBE": -1.83}, "easiest_top_over_the_lowest_state_in_the_perfect_crystal_eV": {"r²SCAN": 1.46, "PBEsol": 1.59, "RPBE": 1.3}, "easiest_direction_less_the_perfect_crystal_eV": {"r²SCAN": -0.43, "PBEsol": -0.33, "RPBE": -0.37}, "agreement": "The methods agree on the sign. In r²SCAN, PBEsol and RPBE the activation energy is lower along the interface. They span 0.10 eV, or 23% of the largest.", "with_the_segregation_energy_counted": {"about": "That difference plus the segregation energy is the change in the activation energy of the flux of Ru, while it's dilute and in equilibrium with the perfect crystal. A strongly bound one soon fills its sites, and then gains less.", "easiest_direction_less_the_perfect_crystal_eV": {"r²SCAN": -2.46, "PBEsol": -2.17, "RPBE": -2.2}, "agreement": "The methods agree on the sign. In r²SCAN, PBEsol and RPBE that flux has a lower activation energy along the interface. They span 0.29 eV, or 12% of the largest."}, "log10_rates": {"about": "The common logarithm of (kT/h) exp(−E/kT), per second, with that activation energy as E. The prefactor is assumed, and entropies and correlation are left out, so it may be off by a few powers of ten.", "at_100_C": {"easiest direction": {"r²SCAN": -34.2, "PBEsol": -33.4, "RPBE": -29.4, "spread": 4.8}, "perfect crystal": {"r²SCAN": -40.2, "PBEsol": -37.9, "RPBE": -34.4, "spread": 5.8}}, "at_400_C": {"easiest direction": {"r²SCAN": -13.0, "PBEsol": -12.5, "RPBE": -10.3, "spread": 2.7}, "perfect crystal": {"r²SCAN": -16.3, "PBEsol": -15.0, "RPBE": -13.1, "spread": 3.2}}}}, "structures": {"of": "Ru in place of Mo, with one Mo vacancy, at the interface, relaxed in r²SCAN", "cell_A": [[6.3013, 6.3013, 0.0], [-6.3013, 6.3013, 0.0], [-0.3913, -0.3913, 23.6406]], "interface_at_z_A": 11.82, "symbols": "Ti N Ti N Ti N Ti N Ti N Ti N Ti N Ti N Ti N Mo Mo Mo Mo Mo Mo Mo Mo Ti N Ti N Ti N Ti N Ti N Ti N Ti N Ti N Ti N Ti N Ti N Ti N Ti N Ti N Ti N Ti N Ti N Ti N Ti N Ti N Ti N Ti N Ti N Ti N Ti N Ti N Ti N Mo Mo Mo Mo Mo Mo Mo Mo Mo Mo Mo Mo Mo Mo Mo Mo Mo Mo Mo Mo Mo Mo Mo Mo Mo Mo Mo Mo Mo Mo Mo Mo Mo Mo Mo Mo Mo Mo Mo Mo Mo Mo Mo Mo Mo Mo Mo Mo Mo Mo Mo Mo Mo Mo Mo Mo Mo Mo Mo Mo Mo Mo Mo Mo Ru", "lowest_form_A": [[6.43, -4.07, 19.22], [6.33, -6.25, 19.46], [2.11, 0.07, 19.35], [2.19, -2.01, 19.34], [4.27, -2.09, 19.35], [4.25, -4.17, 19.46], [10.57, 0.07, 19.35], [10.54, -2.02, 19.36], [6.41, 4.2, 19.25], [6.34, 2.15, 19.35], [8.4, 2.21, 19.25], [8.48, 0.04, 19.36], [8.42, -2.08, 19.26], [2.19, 2.15, 19.35], [4.27, 2.18, 19.27], [4.27, 0.07, 19.15], [6.38, 0.07, 19.27], [6.35, -2.0, 19.35], [5.86, 5.15, 21.56], [5.78, -4.72, 21.58], [9.35, 1.66, 21.56], [2.71, -1.48, 21.5], [2.71, 1.81, 21.5], [9.28, -1.22, 21.51], [6.01, -1.49, 21.5], [6.02, 1.83, 21.51], [6.36, 2.16, 12.51], [6.38, 0.04, 12.78], [8.46, 0.07, 12.92], [8.48, -2.02, 12.94], [4.26, 4.26, 12.92], [4.24, 2.18, 12.78], [4.32, 0.13, 12.95], [4.27, -2.05, 13.01], [6.41, -2.09, 12.97], [6.36, -4.14, 12.84], [8.41, -4.09, 12.97], [2.15, 0.07, 13.01], [2.09, -2.11, 12.96], [8.48, 2.14, 12.8], [4.3, -4.19, 12.97], [10.56, 0.06, 13.0], [6.31, -6.2, 12.97], [6.34, 4.28, 12.8], [6.37, 0.08, 15.01], [6.36, -2.02, 15.05], [8.47, -2.03, 15.06], [2.17, 2.16, 15.05], [4.28, 2.17, 15.01], [4.26, 0.06, 15.02], [4.26, -2.04, 15.02], [4.25, -4.14, 15.07], [6.36, -4.14, 15.08], [0.06, 0.05, 15.07], [2.16, 0.06, 15.02], [2.16, -2.04, 15.04], [8.44, 2.16, 15.04], [8.46, 0.06, 15.03], [10.54, 0.05, 15.08], [10.56, -2.04, 15.03], [6.36, 4.24, 15.04], [6.36, 2.16, 15.01], [6.34, -2.02, 17.17], [6.36, -4.14, 17.18], [2.18, 2.14, 17.17], [2.15, 0.06, 17.2], [4.25, 0.05, 17.18], [4.26, -2.05, 17.2], [4.26, -4.16, 17.23], [10.56, 0.07, 17.23], [6.34, -6.24, 17.23], [6.36, 4.26, 17.17], [2.18, -2.02, 17.17], [8.46, 2.16, 17.17], [8.48, 0.06, 17.19], [8.46, -2.04, 17.18], [10.56, -2.01, 17.19], [4.26, 2.17, 17.16], [6.35, 2.15, 17.18], [6.37, 0.06, 17.16], [1.26, 0.19, 23.04], [7.54, -2.96, 23.02], [4.39, -2.94, 23.04], [4.39, 0.19, 22.97], [4.39, 3.33, 23.0], [10.68, 0.18, 23.2], [7.52, 0.2, 23.0], [7.53, 3.34, 23.02], [3.22, 2.16, 1.0], [9.49, -1.01, 1.0], [6.35, -0.98, 1.0], [6.35, 2.15, 0.99], [6.36, 5.29, 1.02], [6.37, -4.13, 1.01], [9.49, 2.17, 1.02], [3.21, -0.99, 1.0], [4.78, 3.72, 2.55], [11.08, 0.58, 2.63], [7.92, 0.58, 2.55], [7.93, 3.73, 2.58], [1.64, 0.58, 2.56], [7.93, -2.57, 2.58], [4.78, -2.56, 2.56], [4.78, 0.58, 2.55], [9.5, 2.16, 4.18], [3.2, -1.0, 4.17], [6.35, 5.3, 4.18], [6.36, -4.14, 4.17], [6.35, -0.99, 4.17], [6.35, 2.15, 4.16], [3.21, 2.15, 4.17], [9.5, -1.0, 4.16], [4.77, -2.56, 5.72], [4.77, 0.57, 5.76], [1.63, 0.57, 5.72], [7.93, -2.57, 5.76], [7.93, 0.58, 5.73], [7.93, 3.74, 5.77], [4.78, 3.73, 5.73], [11.08, 0.58, 5.78], [6.38, -0.98, 7.34], [6.35, 2.15, 7.3], [3.21, 2.18, 7.34], [9.5, -1.0, 7.31], [9.49, 2.13, 7.35], [3.2, -1.0, 7.35], [6.33, 5.3, 7.35], [6.35, -4.15, 7.31], [7.93, 0.57, 8.85], [8.0, 3.81, 9.0], [4.77, 3.73, 8.85], [11.05, 0.55, 9.03], [4.9, -2.69, 8.77], [4.7, 0.51, 9.0], [1.51, 0.7, 8.77], [7.94, -2.56, 9.01], [9.19, 2.1, 10.6], [2.27, -0.07, 11.02], [6.3, 4.99, 10.6], [6.34, -4.16, 10.55], [6.4, -0.65, 10.6], [3.54, 2.21, 10.6], [9.44, -1.06, 10.42], [4.13, -1.93, 11.01], [6.36, 2.16, 10.14]], "top_of_the_easiest_route_A": [[6.43, -4.07, 19.22], [6.33, -6.25, 19.46], [2.11, 0.07, 19.35], [2.19, -2.01, 19.34], [4.27, -2.09, 19.35], [4.25, -4.17, 19.46], [10.57, 0.07, 19.35], [10.54, -2.02, 19.36], [6.41, 4.2, 19.25], [6.34, 2.15, 19.35], [8.4, 2.21, 19.25], [8.48, 0.04, 19.36], [8.42, -2.08, 19.26], [2.19, 2.15, 19.35], [4.27, 2.18, 19.27], [4.27, 0.07, 19.15], [6.38, 0.07, 19.27], [6.35, -2.0, 19.35], [5.86, 5.15, 21.56], [5.78, -4.72, 21.58], [9.35, 1.66, 21.56], [2.71, -1.48, 21.5], [2.71, 1.81, 21.5], [9.28, -1.22, 21.51], [6.01, -1.49, 21.5], [6.02, 1.83, 21.51], [6.32, 2.27, 12.97], [6.34, 0.19, 12.8], [8.37, 0.22, 12.96], [8.39, -1.98, 12.98], [4.23, 4.25, 12.98], [4.18, 2.22, 12.84], [4.33, 0.17, 12.95], [4.25, -1.99, 12.92], [6.32, -1.98, 12.92], [6.31, -4.1, 12.85], [8.36, -4.09, 12.94], [2.13, 0.1, 13.02], [2.12, -2.1, 12.99], [8.43, 2.22, 13.04], [4.23, -4.1, 12.84], [10.52, 0.1, 12.99], [6.32, -6.18, 12.96], [6.33, 4.32, 12.85], [6.34, 0.11, 15.04], [6.33, -2.0, 15.02], [8.42, -2.0, 15.03], [2.13, 2.2, 15.05], [4.22, 2.2, 15.03], [4.24, 0.1, 15.02], [4.25, -2.01, 14.99], [4.24, -4.1, 15.05], [6.33, -4.1, 15.09], [0.03, 0.09, 15.07], [2.14, 0.1, 15.03], [2.15, -2.0, 15.07], [8.45, 2.2, 15.12], [8.43, 0.1, 15.05], [10.53, 0.1, 15.04], [10.53, -2.0, 15.06], [6.34, 4.31, 15.06], [6.33, 2.21, 15.05], [6.33, -2.0, 17.18], [6.34, -4.12, 17.17], [2.16, 2.16, 17.19], [2.13, 0.08, 17.2], [4.24, 0.07, 17.19], [4.25, -2.03, 17.19], [4.25, -4.14, 17.25], [10.55, 0.09, 17.22], [6.33, -6.22, 17.24], [6.35, 4.28, 17.18], [2.17, -1.99, 17.19], [8.45, 2.18, 17.2], [8.48, 0.08, 17.21], [8.44, -2.02, 17.17], [10.54, -1.99, 17.2], [4.24, 2.19, 17.17], [6.33, 2.17, 17.17], [6.36, 0.08, 17.18], [1.28, 0.16, 23.04], [7.56, -2.98, 23.0], [4.41, -2.96, 23.04], [4.41, 0.16, 22.96], [4.41, 3.3, 23.0], [10.7, 0.16, 23.19], [7.54, 0.17, 23.0], [7.56, 3.3, 23.01], [3.26, 2.1, 0.99], [9.53, -1.06, 0.99], [6.39, -1.04, 0.98], [6.38, 2.1, 0.99], [6.4, 5.24, 1.01], [6.4, -4.19, 1.0], [9.52, 2.11, 1.01], [3.24, -1.04, 1.0], [4.83, 3.64, 2.55], [11.13, 0.5, 2.6], [7.98, 0.5, 2.55], [7.98, 3.65, 2.56], [1.69, 0.5, 2.55], [7.98, -2.65, 2.54], [4.83, -2.64, 2.55], [4.83, 0.5, 2.53], [9.56, 2.06, 4.16], [3.27, -1.1, 4.16], [6.42, 5.18, 4.16], [6.42, -4.25, 4.13], [6.42, -1.09, 4.14], [6.42, 2.04, 4.18], [3.28, 2.05, 4.16], [9.57, -1.1, 4.15], [4.84, -2.69, 5.69], [4.86, 0.45, 5.74], [1.72, 0.44, 5.69], [8.02, -2.69, 5.67], [8.01, 0.45, 5.73], [8.01, 3.6, 5.76], [4.86, 3.6, 5.74], [11.15, 0.44, 5.71], [6.46, -1.12, 7.25], [6.46, 1.99, 7.39], [3.36, 2.0, 7.32], [9.61, -1.15, 7.31], [9.57, 2.01, 7.31], [3.29, -1.16, 7.35], [6.45, 5.09, 7.31], [6.46, -4.3, 7.19], [8.09, 0.26, 8.94], [8.01, 3.58, 8.98], [4.86, 3.58, 8.94], [11.31, 0.51, 8.74], [5.02, -2.8, 8.73], [4.86, 0.29, 9.01], [1.61, 0.52, 8.73], [7.97, -2.86, 8.72], [2.29, -0.09, 11.02], [6.38, 4.75, 10.69], [6.47, -4.29, 10.54], [6.5, 1.28, 10.49], [3.61, 2.16, 10.67], [10.4, -0.21, 10.97], [4.13, -1.81, 10.84], [8.46, -1.84, 10.92], [9.6, 2.09, 10.26]]}, "run_times": ["search for forms and paths on the learned potential PET-MAD, 32 runs (127 to 147 atoms): 2 to 1,276 s each on 8 vCPUs (AMD EPYC, Intel Xeon).", "search for forms and paths on the learned potential PET-MAD, 2 runs (145 to 147 atoms): 4,076 to 4,314 s each on 16 vCPUs (Intel Xeon).", "force constants on the learned potential PET-MAD, from which DFT's optimiser starts, 21 runs (145 to 147 atoms): 35 to 301 s each on 8 vCPUs (AMD EPYC, Intel Xeon).", "r²SCAN relaxations of forms, paths and saddles in the DFT code, 31 runs (145 to 147 atoms): 12 to 369 s each on one H100.", "r²SCAN single point, with a search for lower electronic states, in the DFT code, 20 runs (127 to 147 atoms): 36 to 59 s each on one H100.", "PBEsol stresses of the perfect crystal, for its lattice, in the DFT code (1 atoms): 5 s on 16 vCPUs (AMD EPYC).", "PBEsol single point, with a search for lower electronic states, in the DFT code, 11 runs (127 to 147 atoms): 25 to 34 s each on one H100.", "RPBE stresses of the perfect crystal, for its lattice, in the DFT code (1 atoms): 4 s on 16 vCPUs (AMD EPYC).", "RPBE single point, with a search for lower electronic states, in the DFT code, 11 runs (127 to 147 atoms): 20 to 39 s each on one H100.", "r²SCAN single point, with a search for lower electronic states, in the DFT code (146 atoms): 46 s on one H200.", "PBEsol single point, with a search for lower electronic states, in the DFT code (146 atoms): 37 s on one H200.", "RPBE single point, with a search for lower electronic states, in the DFT code (146 atoms): 33 s on one H200.", "r²SCAN relaxations of forms, paths and saddles in the DFT code, 6 runs (127 to 128 atoms): 259 to 1,756 s each on 8 vCPUs (AMD EPYC, AMD EPYC 9755).", "r²SCAN single point, with a search for lower electronic states, in the DFT code (128 atoms): 387 s on 16 vCPUs (AMD EPYC).", "PBEsol single point, with a search for lower electronic states, in the DFT code (128 atoms): 217 s on 16 vCPUs (AMD EPYC).", "RPBE single point, with a search for lower electronic states, in the DFT code (128 atoms): 160 s on 16 vCPUs (AMD EPYC)."]}